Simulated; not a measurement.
{"series": "Selective deposition: each precursor on a layer of aniline on W(110), with half a layer of O in threefold hollows (2×1)", "what_changes": "the precursor", "about": "These values are gathered from the members' own records, and the series may have further members that aren't given here. A pair of members is compared in the methods that have both. The methods disagree on it if two put it in opposite orders, each by more than any stated margin, and it's otherwise too close to tell if one is within that margin. Signs are counted likewise. A percentage is null where the mean size is within the margin. Agreement between methods doesn't show that they're right.", "quantities": [{"quantity": "the whole precursor's adsorption energy on the full layer, in eV", "methods_and_checks": ["Plane-wave PAW DFT on slabs in the DFT code. Learned potentials proposed the structures, r²SCAN+rVV10 converged them, and any other method is a single point on those. Energies have no zero-point terms. Each member has the fastest of its searched reactions, by transition-state theory at 250 °C and 10 Pa, so the sort can change along the series. A product can fall back until its by-product leaves, or until a further step uses it up, which is assumed to take a second. An H atom that splits off an arriving molecule on a metal is assumed not to return. The layer is one packing in a small periodic cell, on an ideal slab, and a missing molecule repeats in every cell. A real layer has a range of gaps, and boundaries and dirt, and can spread aside to make room. A co-reactant can also change it, as by hydrolysing a silane's remaining ligands. So these numbers don't say whether a real film grows. No barrier in a layer has been checked against a measurement. Forty cases on layers were searched again, from another seed and with twice the effort. In r²SCAN+rVV10, 76 bound states moved by 0.06 eV on average (5% of the binding), and three were lower by 0.2 to 0.9 eV. 126 reactions' tops moved by 0.15 eV (13% of their mean distance from the gas's level): 12 were lower by 0.2 to 1.3 eV, and 14 higher by 0.2 to 1.0. So the fastest rate at 250 °C moved over a hundredfold on 17 of 75 faces. Both searches share their potentials and their rules for sites, and can miss the same path. These are calculated steps on ideal slabs, and no forecast of whether or where a film grows, even where the methods agree. A rule that we built on such steps called 22 of 50 published cases of selective deposition rightly (44%), where always saying “no selectivity” gets 25."], "members": [{"member": "Hf(NMe₂)₄ [tetrakis(dimethylamido)hafnium]", "r²SCAN+rVV10": -0.66, "rev-vdW-DF2": -0.53, "optB88-vdW": -0.8}, {"member": "HfCl₄ [hafnium tetrachloride]", "r²SCAN+rVV10": -0.45, "rev-vdW-DF2": -0.33, "optB88-vdW": -0.49}, {"member": "MoCl₅ [molybdenum pentachloride]", "note": "It's held by a transfer of charge, with no bond, and so this depends on its coverage.", "r²SCAN+rVV10": -1.0, "rev-vdW-DF2": -0.79, "optB88-vdW": -0.98}, {"member": "MoO₂Cl₂ [dichlorodioxomolybdenum]", "r²SCAN+rVV10": -0.42, "rev-vdW-DF2": -0.33, "optB88-vdW": -0.46}, {"member": "Ru(EtCp)₂ [bis(ethylcyclopentadienyl)ruthenium]", "r²SCAN+rVV10": -0.57, "rev-vdW-DF2": -0.45, "optB88-vdW": -0.66}]}, {"quantity": "the energy of the fastest reaction's top on the full layer, from the reactants, in eV"}, {"quantity": "the whole precursor's adsorption energy on the layer with one molecule missing, in eV", "methods_and_checks": ["Plane-wave PAW DFT on slabs in the DFT code. Learned potentials proposed the structures, r²SCAN+rVV10 converged them, and any other method is a single point on those. Energies have no zero-point terms. Each member has the fastest of its searched reactions, by transition-state theory at 250 °C and 10 Pa, so the sort can change along the series. A product can fall back until its by-product leaves, or until a further step uses it up, which is assumed to take a second. An H atom that splits off an arriving molecule on a metal is assumed not to return. The layer is one packing in a small periodic cell, on an ideal slab, and a missing molecule repeats in every cell. A real layer has a range of gaps, and boundaries and dirt, and can spread aside to make room. A co-reactant can also change it, as by hydrolysing a silane's remaining ligands. So these numbers don't say whether a real film grows. No barrier in a layer has been checked against a measurement. Forty cases on layers were searched again, from another seed and with twice the effort. In r²SCAN+rVV10, 76 bound states moved by 0.06 eV on average (5% of the binding), and three were lower by 0.2 to 0.9 eV. 126 reactions' tops moved by 0.15 eV (13% of their mean distance from the gas's level): 12 were lower by 0.2 to 1.3 eV, and 14 higher by 0.2 to 1.0. So the fastest rate at 250 °C moved over a hundredfold on 17 of 75 faces. Both searches share their potentials and their rules for sites, and can miss the same path. These are calculated steps on ideal slabs, and no forecast of whether or where a film grows, even where the methods agree. A rule that we built on such steps called 22 of 50 published cases of selective deposition rightly (44%), where always saying “no selectivity” gets 25."], "members": [{"member": "Hf(NMe₂)₄ [tetrakis(dimethylamido)hafnium]", "r²SCAN+rVV10": -1.13, "rev-vdW-DF2": -0.9, "optB88-vdW": -1.31}, {"member": "HfCl₄ [hafnium tetrachloride]", "r²SCAN+rVV10": -0.9, "rev-vdW-DF2": -0.62, "optB88-vdW": -0.88}, {"member": "MoCl₅ [molybdenum pentachloride]", "r²SCAN+rVV10": -2.49, "rev-vdW-DF2": -1.92, "optB88-vdW": -2.19}, {"member": "MoO₂Cl₂ [dichlorodioxomolybdenum]", "r²SCAN+rVV10": -2.7, "rev-vdW-DF2": -2.13, "optB88-vdW": -2.31}, {"member": "Ru(EtCp)₂ [bis(ethylcyclopentadienyl)ruthenium]", "r²SCAN+rVV10": -1.2, "rev-vdW-DF2": -0.98, "optB88-vdW": -1.38}]}, {"quantity": "the energy of the fastest reaction's top on the layer with one molecule missing, from the reactants, in eV"}]}